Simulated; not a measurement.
{"series": "Local modes of C_Si–O_N in β-Si₃N₄, by charge", "what_changes": "the charge", "about": "These values are gathered from the members' own records, and the series may have further members that aren't given here. A pair of members is compared in the methods that have both. The methods disagree on it if two put it in opposite orders, each by more than any stated margin, and it's otherwise too close to tell if one is within that margin. Signs are counted likewise. A percentage is null where the mean size is within the margin. Agreement between methods doesn't show that they're right.", "quantities": [{"quantity": "the harmonic wavenumber of the highest local vibrational mode of the defect's light atoms and their neighbours, in cm⁻¹", "methods_and_checks": ["Plane-wave PAW DFT in VASP, by finite displacements, in cells of 64 to 224 sites. Each method relaxes the defect itself, on one fixed lattice. A mode counts as local only outside the host's phonon bands, so a defect with none may still vibrate faster than one whose mode lies in a gap between them. Another method's value is for the mode that is highest in r²SCAN, though it may not be that method's own highest. It's r²SCAN's value times their ratio, which may be from a smaller cell or fewer k-points. A small v is a vacancy. For modes of heavier atoms, r²SCAN passed a check against 45 measured lines in semiconductors, with none in an oxide. It found no mode for one. Its harmonic values of the rest were 2.0% off on average and 9% at worst, and its changes between defects in one host were 8% off, with the right sign in 269 of the 270 that were over 3%. HSE06 was about 2% off, and PBEsol and RPBE 3 to 4% too low."], "members": [{"member": "-2", "note": "In r²SCAN it lies 4% above the host's phonon bands, but so near them that the longest longitudinal optical waves, which the cell lacks, may reach it. The light atom with the largest share is O (68%), which is nearest to Si at 1.59 Å and Si at 1.64 Å. The defect has another mode, which lies higher and above the bands, but has no value here.", "r²SCAN": 1169.0, "HSE06": 1173.0, "PBEsol": 1137.0, "RPBE": 1143.0}, {"member": "-1", "note": "In r²SCAN it lies in the gap between the host's phonon bands, from 735 to 854 cm⁻¹. The light atom with the largest share is C (13%), which is nearest to N at 1.51 Å and N at 1.52 Å.", "r²SCAN": 821.0, "HSE06": 848.0, "RPBE": 844.0}, {"member": "0", "note": "In r²SCAN it lies 3% above the host's phonon bands, but so near them that the longest longitudinal optical waves, which the cell lacks, may reach it. The light atom with the largest share is C (55%), which is nearest to N at 1.44 Å and N at 1.47 Å.", "r²SCAN": 1159.0, "HSE06": 1193.0, "PBEsol": 1185.0, "RPBE": 1164.0}, {"member": "+1", "note": "In r²SCAN it lies 15% above the host's phonon bands. The light atom with the largest share is C (62%), which is nearest to N at 1.38 Å and N at 1.40 Å.", "r²SCAN": 1286.0, "HSE06": 1317.0, "PBEsol": 1291.0, "RPBE": 1284.0}], "agreement": {"margin": 10.0, "all methods": {"on_each_member's_sign": {"agree": 4, "disagree": 0}, "on_each_pair's_order": {"agree": 5, "disagree": 0, "too_close_to_tell": 1}}, "HSE06 against r²SCAN": {"on_each_member's_sign": {"agree": 4, "disagree": 0}, "on_each_pair's_order": {"agree": 5, "disagree": 0, "too_close_to_tell": 1}, "mean_difference": 24.0, "mean_absolute_difference_as_percent_of_the_mean_size": 2.2, "mean_absolute_difference_in_changes_between_members_as_percent_of_their_mean_size": 6.7}, "RPBE against r²SCAN": {"on_each_member's_sign": {"agree": 4, "disagree": 0}, "on_each_pair's_order": {"agree": 5, "disagree": 0, "too_close_to_tell": 1}, "mean_difference": 0.0, "mean_absolute_difference_as_percent_of_the_mean_size": 1.3, "mean_absolute_difference_in_changes_between_members_as_percent_of_their_mean_size": 11.0}, "PBEsol against r²SCAN": {"on_each_member's_sign": {"agree": 3, "disagree": 0}, "on_each_pair's_order": {"agree": 2, "disagree": 0, "too_close_to_tell": 1}, "mean_difference": -0.333, "mean_absolute_difference_as_percent_of_the_mean_size": 1.7, "mean_absolute_difference_in_changes_between_members_as_percent_of_their_mean_size": 45.7}}}]}